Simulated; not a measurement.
{"formula": "LaPd3In2", "space_group": "Pnma", "property": "orbital make-up of the electronic states", "method": {"name": "r²SCAN, with Löwdin's projections of the states", "program": "our DFT code", "known_error": "In our tests on 61 crystals, our DFT code and VASP agreed within 0.05 eV on a centre and 1 point on a share nine times in ten, but another choice of orbitals often changes a share by 10 to 60% of itself, and typically moves a centre by 0.1 eV, or by 0.3 for an early metal's d and 0.7 for a metal's p."}, "notes": ["Our DFT code projects the states on free atoms' orbitals, made orthogonal by Löwdin's method, and our own script averages over energy, so counts and shares are approximate.", "A shell's centre is the mean energy of the middle 80% of its filled states, over all its element's atoms, and its marks are the means around their 10% and 90% points. Its count includes its share of the bonds, so a formally empty shell has one too.", "Energies are from the Fermi level, and states are counted down to −12 eV, or −17 for La 5d, In 5s and In 5p. A shell may have gaps between its marks, so its centre is a mean and needn't be a level. Weight in a distant band can pull a mark far out, and the centre too.", "Densities of states are of both spins, and are converged to about 5%, except beside narrow peaks and in dips. Those at the Fermi level are averaged over about 0.1 eV, so beside a steep edge they take in its tail.", "The rest of the states lies in shells that aren't named, such as most elements' outer s, or in no orbital, as between the atoms. Most metals' empty p shells aren't projected on, so their neighbours' counts and shares take in part of that weight.", "The d shell of La is wide enough to take in part of the neighbours' states, so its weight in the filled states and at the Fermi level can be too high.", "The f shell of La is empty in the free atom, so its count is mixed in from other states, and its weight in the filled states and at the Fermi level depends much on the projection.", "These states are calculated without spin–orbit coupling, which would split In 5p."], "structure": {"cell": {"a": 10.329, "b": 4.677, "c": 10.012}, "sites": [["La", "4c", 0.2317, 0.25, 0.0578], ["Pd", "4c", 0.1171, 0.25, 0.3567], ["Pd", "4c", 0.2432, 0.25, 0.7647], ["Pd", "4c", 0.4757, 0.25, 0.6069], ["In", "4c", 0.0157, 0.25, 0.6185], ["In", "4c", 0.3947, 0.25, 0.3435]], "relaxed_in": "r²SCAN", "starting_structure": "a guess, made by putting other elements into another crystal's structure, and relaxing or resizing it with learned potentials"}, "values": {"filled_shells": {"La 5d": {"electrons_per_atom": 2.1, "centre_eV": -2.69, "lower_mark_eV": -5.9, "upper_mark_eV": -0.4}, "La 4f": {"electrons_per_atom": 0.2, "centre_eV": -2.23, "lower_mark_eV": -4.2, "upper_mark_eV": -0.3}, "Pd 4d": {"electrons_per_atom": 9.3, "centre_eV": -3.1, "lower_mark_eV": -4.3, "upper_mark_eV": -1.9}, "In 5s": {"electrons_per_atom": 1.1, "centre_eV": -6.01, "lower_mark_eV": -7.8, "upper_mark_eV": -1.6}, "In 5p": {"electrons_per_atom": 2.0, "centre_eV": -2.89, "lower_mark_eV": -5.8, "upper_mark_eV": -0.5}}, "states_at_the_fermi_level_per_eV_per_atom": 0.4, "mean_states_per_eV_per_atom_in_ranges_from_the_fermi_level": {"−1.5 to 0 eV": 0.45, "−0.3 to 0 eV": 0.38, "0 to 0.3 eV": 0.48, "0 to 1.5 eV": 0.41}, "shares_at_the_fermi_level_percent": {"In 5p": 33, "La 5d": 24, "Pd 4d": 23, "In 5s": 6, "La 4f": 3, "the rest": 11}, "states_at_the_fermi_level_per_eV_per_atom_of_its_element": {"La 5d": 0.58, "La 4f": 0.061, "Pd 4d": 0.19, "In 5s": 0.076, "In 5p": 0.39}}, "ground_state": {"method": "r²SCAN", "program": "our DFT code", "energy_above_hull_meV_per_atom": 0, "magnetic_order": "none"}, "notes_on_the_results": {"notes": ["Within 1.5 eV of the Fermi level the density of states, per eV and atom and averaged over about 0.1 eV, is highest (0.60) at the lower end of that range. Within 1.5 eV of the Fermi level it is lowest (0.26) at +0.95 eV."]}, "run_times": {"this_property": ["Our DFT code, r²SCAN single point with density of states (24 atoms, 128 k-points, 686-point k-mesh for the density of states): 97 s on 16 vCPUs (AMD EPYC)."]}}